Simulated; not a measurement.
{"formula": "Ca3P14", "space_group": "P2_1/c", "property": "orbital make-up of the electronic states", "method": {"name": "r²SCAN, with Löwdin's projections of the states", "program": "our DFT code", "known_error": "In our tests on 61 crystals, our DFT code and VASP agreed within 0.05 eV on a centre and 1 point on a share nine times in ten, but another choice of orbitals often changes a share by 10 to 60% of itself, and typically moves a centre by 0.1 eV, or by 0.3 for an early metal's d and 0.7 for a metal's p."}, "notes": ["Our DFT code projects the states on free atoms' orbitals, made orthogonal by Löwdin's method, and our own script averages over energy, so counts and shares are approximate.", "A shell's centre is the mean energy of the middle 80% of its filled states, over all its element's atoms, and its marks are the means around their 10% and 90% points. Its count includes its share of the bonds, so a formally empty shell has one too.", "Energies are from the valence-band top, and states are counted down to −17 eV. A shell may have gaps between its marks, so its centre is a mean and needn't be a level. Weight in a distant band can pull a mark far out, and the centre too.", "The shares of the highest filled and the lowest empty state are means over any states that are degenerate with them. Those within 0.3 eV can differ, since a flatter band nearby can outweigh that state.", "The rest of the states lies in shells that aren't named, such as most elements' outer s, or in no orbital, as between the atoms. Most metals' empty p shells aren't projected on, so their neighbours' counts and shares take in part of that weight.", "The empty d shell of Ca is projected on for the shares, and not for the counts.", "The d shell of Ca is wide enough to take in part of the neighbours' states, so its weight in the filled states can be too high.", "The remaining notes are on the crystal's structure and ground state.", "The gap in r²SCAN is typically 20 to 30% too narrow, by our tests."], "caution": "The crystal's structure or ground state is in some doubt; see the notes after the results.", "structure": {"cell": {"a": 6.24, "b": 12.8, "c": 11.751, "beta": 124.45}, "sites": [["Ca", "2a", 0, 0, 0], ["Ca", "4e", 0.3238, 0.1477, 0.4305], ["P", "4e", 0.0352, 0.6388, 0.8701], ["P", "4e", 0.1758, 0.5138, 0.1778], ["P", "4e", 0.2052, 0.2437, 0.1216], ["P", "4e", 0.2089, 0.078, 0.8466], ["P", "4e", 0.415, 0.6867, 0.7318], ["P", "4e", 0.4223, 0.6565, 0.5506], ["P", "4e", 0.4706, 0.5246, 0.808]], "relaxed_in": "r²SCAN", "starting_structure": "a guess, made by putting other elements into another crystal's structure, and relaxing or resizing it with learned potentials"}, "values": {"filled_shells": {"P 3p": {"electrons_per_atom": 3.6, "centre_eV": -3.25, "lower_mark_eV": -9.2, "upper_mark_eV": -0.6}}, "shares_within_0.3_eV_of_the_valence_band_top_percent": {"P 3p": 88, "Ca 3d": 7, "the rest": 5}, "shares_within_0.3_eV_of_the_conduction_band_bottom_percent": {"P 3p": 51, "Ca 3d": 21, "the rest": 28}, "shares_of_the_highest_filled_state_percent": {"P 3p": 92, "Ca 3d": 5, "the rest": 3}, "shares_of_the_lowest_empty_state_percent": {"P 3p": 51, "Ca 3d": 22, "the rest": 27}}, "ground_state": {"method": "r²SCAN", "program": "our DFT code", "energy_above_hull_meV_per_atom": 40, "magnetic_order": "none"}, "notes_on_the_results": {"notes": ["The remaining notes are on the crystal's structure and ground state.", "The crystal's relaxation moved far from the starting structure."]}, "run_times": {"this_property": ["Our DFT code, r²SCAN single point with density of states, 2 runs (34 atoms, 36 k-points, 270-point k-mesh for the density of states): 90 s each on 16 vCPUs (AMD EPYC).", "Of these, the runs added for the analysis of the shells (methods run: r²SCAN) used 24 vCPU-minutes.", "Of these, the runs added for the analysis of the band edges (methods run: r²SCAN) used 24 vCPU-minutes.", "A calculation may also rest on runs that weren't added for it."]}}